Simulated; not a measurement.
{"film": "amorphous In–Ga–Zn oxide (In:Ga:Zn = 1:1:2)", "defect": "an oxygen vacancy", "series": "Oxygen vacancies in amorphous In–Ga–Zn oxide (In:Ga:Zn = 1:1:2), from site to site", "method": "Plane-wave PAW DFT in our DFT code, at the one k-point (¼, ¼, ¼) and at the film's own fixed lattice. r²SCAN found the structures, with the middle of a smooth cutoff at 330 eV in the searches and then at 540 eV. HSE06, DD-PBE0 and HISS are single points at those structures, at 510 eV. DD-PBE0 has 1/ε∞ = 0.28 of exact exchange, by the film's calculated ε∞, and HISS is a double range-separated hybrid. An even number of electrons was relaxed without spin, and then tested for a lower magnetic state in r²SCAN, but in the hybrids only at saddles with a narrow gap. \"HSE06, relaxed\" is no single point, but has each structure converged again in HSE06. At each charge DFT relaxed starting structures about the site, and for a full shell that stayed there a learned potential proposed more. The lowest form at the site was taken, which needn't be the lowest in the cell. Where hops were searched, it then settled, step by step, into any lower minimum that it reaches with its electrons kept, either over less than 0.2 eV or, if that minimum is no hop away, by a way no higher than its lowest hop. Values are for the settled form unless they say otherwise. A vacancy lies at that O site of the perfect film which is left over when all O are matched to those by the least movement, so it can move while trapped electrons stay on some of the same metals. An ionised one often settles at another site, and its main level then includes that move. Annealing, which wasn't done, would let an ionised one find lower sites and the glass close up further about it, and so raise its levels. A hop moves an O or H by over 1.5 Å to another site, or changes what an H is bonded to. It keeps any trapped electrons at every minimum and saddle on its way, and in r²SCAN has a barrier back of at least 0.15 eV. Its barrier is r²SCAN's highest saddle over the start, with no zero-point energy or correction for images. Where it has several, those within 0.1 eV of that one were tested too, and some lower ones, as where its prefactor is large. Its rate adds the waiting time over any of them that lengthens the wait by a quarter or more in some method. An untested one may still be the slowest. A rate is along that one way, and counts no time in any minimum but the start. A hop's end may fall further. A single hop may be undone, so these aren't the activation energies of diffusion. Climbing-image nudged elastic bands (NEBs) ran towards the likeliest neighbouring minima. A saddle was sought at each hump, and any that converged was relaxed down both sides, until saddles, or NEBs with no hump, joined the two ends, or a few rounds had run. The lowest hops found are given, with each sort of end in turn. Rates are from harmonic transition-state theory with quantum modes and no thermal expansion, times Skodje and Truhlar's tunnelling factor for a parabolic barrier. A prefactor is one saddle's rate divided by exp(−barrier/kT), so it includes the zero-point energy, which the barrier leaves out. Every method's rate has r²SCAN's prefactor, in which any other mode within 15 cm⁻¹ of zero counts as 15. The modes are the whole cell's, at the lower cutoff. Structures and charges are r²SCAN's. In, Ga and Zn count as bonded to O within 2.65, 2.35 and 2.5 Å, and to H within 2.45, 2.2 and 2.25. A bond to O is broken or made if it passes that by 0.15 Å on both sides. Coordinates are in Å from the O, the vacant site, the H or the middle of two H.", "film's_making": "The film is modelled by 8 cubic, periodic and stoichiometric cells of 162 atoms, with no surface and no hydrogen of their own. A learned potential cooled each from a melt, at 30 K/ps from 1,900 to 700 K, at no pressure. Most compositions were cooled more slowly, but those like this one then tend to crystallise. r²SCAN relaxed the cells to zero pressure, though a cube keeps a shear stress of about 1 GPa, and aged them: it put a vacancy (neutral, and +2) or a proton at each O, or a hydride beside each metal atom, relaxed, undid that and relaxed again, and kept any form that was over 0.04 eV lower with no O–O or metal–metal bond. A wider search can still find lower ones. A sputtered or ALD film isn't made so, and its structure may differ.", "known_errors": "At 34 sites r²SCAN's search was repeated with twice the effort and another seed. Of their 50 lowest barriers, 37 stayed within 0.05 eV. The rest moved by a median of 24%, and three several-fold, mostly as the defect began in another form. At the full cutoff and with opposite finite differences, 12 hops' r²SCAN prefactors moved by 0.08 of a decade (root mean square; 20%), but the harmonic approximation itself wasn't tested. Converged again in cells eight times as large, in r²SCAN at the lower cutoff, 61 barriers moved by 0.10 eV (root mean square; 12% of their mean), and most where the defect rearranges the film widely. Nine more had saddles whose filled level lay over r²SCAN's conduction edge or within 0.3 eV of it, and at least four of those ionised. Even with their electrons kept at the defect, the nine fell by 25% on average (17% in HSE06 at those structures), and two by over 75%. At the same structures, 31 r²SCAN barriers differed in VASP by 0.05 eV (root mean square; 6%). Against the RPA at the same structures, 36 barriers of defects with H were on average 12% lower in r²SCAN, and 7 to 8% in HSE06 and DD-PBE0, while HISS's scattered by 12%. For 24 of bare vacancies, the root mean square difference was 5% in HSE06 and DD-PBE0, 10% in r²SCAN and 14% in HISS. ", "lab_check": "We found no measured barrier or rate that is known to be this defect's, so these values are unchecked. Models of films' anneals and transistors' drift that were built on like calculations have missed their tests against measurements.", "cell": {"atoms": "In18 Ga18 Zn36 O90", "side_Å": 12.73, "film's_density_g/cm³": 5.67}, "site": "cell 8, site 121 (InZn2), an O that was chosen at random, apart from its cell's others", "charges": [{"charge": "+2", "start": {"vacant_O_site_in_the_perfect_film,_which_isn't_the_chosen_one": {"its_metals_(and_how_many_O_each_has)": "Ga at 1.90 Å (4 O), Zn at 1.94 Å (4 O), Ga at 2.06 Å (5 O), In at 2.41 Å (5 O)", "Bader_charge_e": -1.32, "electron's_potential_energy_over_the_mean_at_O_eV": -0.14}}, "search": "27 relaxations at neighbouring places, 107 NEBs and 112 saddles, after pooling with another search in this cell", "hops": [{"hop": "the vacancy moves", "saddles_on_the_way": 3, "at_the_highest": "a rearrangement on the way", "film's_change": {"furthest_move": "O by 2.08 Å", "move_over_0.5_Å": "5 O and 3 Zn", "bonds_broken": "2 In–O and 4 Zn–O", "bonds_made": "1 In–O, 1 Ga–O and 3 Zn–O"}, "saddle": {"its_unstable_mode_moves_most": "O", "moving_O's_metals": "Zn at 1.93 Å (4 O), In at 2.07 Å (5 O)", "atoms_within_3.5_Å_of_the_moving_O_xyz": "O 0.00 0.00 0.00; Zn 0.69 -1.71 -0.57; In -2.03 0.22 -0.35; Zn 0.05 -1.16 2.27; Zn 0.65 1.12 -2.41; O -0.31 -2.64 1.06; In 2.38 1.15 1.19; O -1.62 2.19 -1.15; Zn -0.72 2.96 0.36; O -0.70 -2.40 -1.89; O 0.96 2.71 1.33; O 3.17 -0.28 -0.04; O 1.62 -0.22 2.74", "imaginary_wavenumber_cm⁻¹": 130}, "end": {"metals_about_the_emptied_site": "In2Zn2"}, "end_over_the_start_eV": {"r²SCAN": 0.23, "HSE06": 0.29, "DD-PBE0": 0.31, "HISS": 0.35, "HSE06, relaxed": 0.3}, "barrier_eV": {"r²SCAN": 0.5, "HSE06": 0.55, "DD-PBE0": 0.57, "HISS": 0.63, "HSE06, relaxed": 0.55}, "barrier's_range_across_methods": {"eV": 0.13, "percent_of_their_mean": 22}, "repeats": [{"method": "r²SCAN in VASP 6.6.1, with its usual PAW potentials (In_d, Ga_d, Zn, O and H), at 600 eV and at the same k-point and structures. Where a filled level lies within 0.5 eV of the conduction edge, the lower of a singlet and a triplet is taken. A charged cell's PBEsol start warns of BRMIX, as it begins from neutral atoms.", "barrier_eV": 0.47}], "zero-point_change_eV": -0.02, "other_saddles_that_slow_it": [{"over_r²SCAN's_highest_eV": {"r²SCAN": -0.08, "HSE06": -0.13, "DD-PBE0": -0.15, "HISS": -0.2}, "imaginary_wavenumber_cm⁻¹": 130, "zero-point_change_eV": 0.0, "prefactor_THz": {"100 °C": 2.5, "250 °C": 2.6, "400 °C": 2.7}}], "rates": {"100 °C": {"prefactor_THz": 9.9, "log10_of_the_rate_per_second": {"r²SCAN": 6.1, "HSE06": 5.5, "DD-PBE0": 5.2, "HISS": 4.5, "HSE06, relaxed": 5.5}, "range_in_decades": 1.6}, "250 °C": {"prefactor_THz": 9.5, "log10_of_the_rate_per_second": {"r²SCAN": 8.0, "HSE06": 7.6, "DD-PBE0": 7.4, "HISS": 6.9, "HSE06, relaxed": 7.6}, "range_in_decades": 1.0}, "400 °C": {"prefactor_THz": 9.3, "log10_of_the_rate_per_second": {"r²SCAN": 9.0, "HSE06": 8.7, "DD-PBE0": 8.6, "HISS": 8.2, "HSE06, relaxed": 8.7}, "range_in_decades": 0.7}}, "notes": ["Its rates count the other saddle given too, while the barrier and the prefactor beside them are those of r²SCAN's highest alone. A height over it is from single points at both saddles, as the search left them, with spin tested only at a narrow gap. Relaxed HSE06 takes HSE06's."]}, {"hop": "the vacancy moves", "saddles_on_the_way": 3, "film's_change": {"furthest_move": "O by 2.10 Å", "move_over_0.5_Å": "7 O and 3 Zn", "bonds_broken": "1 In–O, 2 Ga–O and 3 Zn–O", "bonds_made": "2 In–O, 2 Ga–O and 4 Zn–O"}, "saddle": {"its_unstable_mode_moves_most": "O", "moving_O's_metals": "Zn at 1.88 Å (4 O), In at 2.09 Å (6 O)", "atoms_within_3.5_Å_of_the_moving_O_xyz": "O 0.00 0.00 0.00; Zn -1.34 -1.31 -0.14; In 0.15 1.41 1.54; Ga 2.81 -0.41 0.37; Ga 1.20 -2.50 -1.01; O -0.11 -2.99 0.22; Zn -1.32 1.56 -2.21; O 0.54 1.23 -2.72; O 2.24 0.24 2.05; O 1.26 2.82 0.26; O 2.56 -0.86 -1.56; Ga 1.32 -0.35 -2.90; O -0.54 0.16 3.17; O -2.79 0.93 1.41; O 0.40 -1.95 -2.67; O 2.46 -2.23 0.61", "imaginary_wavenumber_cm⁻¹": 94}, "end": {"metals_about_the_emptied_site": "InGaZn"}, "end_over_the_start_eV": {"r²SCAN": 0.36, "HSE06": 0.42, "DD-PBE0": 0.43, "HISS": 0.4, "HSE06, relaxed": 0.41}, "barrier_eV": {"r²SCAN": 0.97, "HSE06": 1.1, "DD-PBE0": 1.14, "HISS": 1.28, "HSE06, relaxed": 1.1}, "barrier's_range_across_methods": {"eV": 0.31, "percent_of_their_mean": 28}, "zero-point_change_eV": -0.06, "rates": {"100 °C": {"prefactor_THz": 140.0, "log10_of_the_rate_per_second": {"r²SCAN": 1.1, "HSE06": -0.7, "DD-PBE0": -1.2, "HISS": -3.1, "HSE06, relaxed": -0.7}, "range_in_decades": 4.2}, "250 °C": {"prefactor_THz": 120.0, "log10_of_the_rate_per_second": {"r²SCAN": 4.8, "HSE06": 3.5, "DD-PBE0": 3.1, "HISS": 1.7, "HSE06, relaxed": 3.5}, "range_in_decades": 3.0}, "400 °C": {"prefactor_THz": 110.0, "log10_of_the_rate_per_second": {"r²SCAN": 6.8, "HSE06": 5.8, "DD-PBE0": 5.5, "HISS": 4.4, "HSE06, relaxed": 5.8}, "range_in_decades": 2.4}}}, {"hop": "the vacancy moves", "saddles_on_the_way": 4, "film's_change": {"furthest_move": "O by 2.79 Å", "move_over_0.5_Å": "14 O, 4 Zn, 3 In and 1 Ga", "bonds_broken": "7 In–O, 1 Ga–O and 8 Zn–O", "bonds_made": "5 In–O, 1 Ga–O and 6 Zn–O"}, "saddle": {"its_unstable_mode_moves_most": "O", "moving_O's_metals": "Zn at 1.86 Å (4 O), In at 2.17 Å (5 O), Zn at 2.38 Å (4 O)", "atoms_within_3.5_Å_of_the_moving_O_xyz": "O 0.00 0.00 0.00; Zn -1.30 -0.65 -1.16; In 2.03 0.33 -0.70; Zn 0.84 -2.23 0.14; O 1.42 -1.53 -1.57; O 2.01 1.05 1.40; In -1.57 2.11 -0.74; O -2.70 0.42 0.19; Zn 0.53 2.19 1.72; O -0.33 0.81 2.83; Zn -2.16 0.26 2.12; In 1.24 -0.56 2.73; O -1.47 0.95 -2.52; O 2.33 -1.59 1.22", "imaginary_wavenumber_cm⁻¹": 163}, "end": {"metals_about_the_emptied_site": "In3Zn"}, "end_over_the_start_eV": {"r²SCAN": 0.38, "HSE06": 0.35, "DD-PBE0": 0.34, "HISS": 0.19, "HSE06, relaxed": 0.32}, "barrier_eV": {"r²SCAN": 1.5, "HSE06": 1.57, "DD-PBE0": 1.58, "HISS": 1.52, "HSE06, relaxed": 1.55}, "barrier's_range_across_methods": {"eV": 0.07, "percent_of_their_mean": 5}, "zero-point_change_eV": 0.07, "rates": {"100 °C": {"prefactor_THz": 0.19, "log10_of_the_rate_per_second": {"r²SCAN": -9.0, "HSE06": -10.0, "DD-PBE0": -10.0, "HISS": -9.3, "HSE06, relaxed": -9.7}, "range_in_decades": 1.0}, "250 °C": {"prefactor_THz": 0.27, "log10_of_the_rate_per_second": {"r²SCAN": -3.1, "HSE06": -3.7, "DD-PBE0": -3.8, "HISS": -3.2, "HSE06, relaxed": -3.5}, "range_in_decades": 0.7}, "400 °C": {"prefactor_THz": 0.32, "log10_of_the_rate_per_second": {"r²SCAN": 0.2, "HSE06": -0.3, "DD-PBE0": -0.3, "HISS": 0.1, "HSE06, relaxed": -0.1}, "range_in_decades": 0.6}}}]}, {"charge": "0", "start": {"vacant_O_site_in_the_perfect_film": {"its_metals_(and_how_many_O_each_has)": "Zn at 1.89 Å (4 O), Zn at 1.91 Å (4 O), In at 2.13 Å (6 O)", "Bader_charge_e": -1.29, "electron's_potential_energy_over_the_mean_at_O_eV": 0.58}, "trapped_electrons": {"of_the_highest_filled_level": "Zn with 3 O has 18% (and gains 0.43 e), Zn with 3 O has 17% (and gains 0.47 e), In with 5 O has 8% (and gains 0.26 e)", "closest_of_those_metals": "Zn–Zn at 2.50 Å, against 2.99 in the perfect film"}}, "search": "14 relaxations at neighbouring places, 15 NEBs and 15 saddles", "ionising": "It can give electrons to the conduction band. In r²SCAN the lowest such way found has its top 0.83 eV over the start. That is only an upper bound, and has no rate, since the band lies well over its true edge at this k-point. That way is lower than any hop that was found at this charge, so in r²SCAN it would probably ionise first.", "hops": [{"hop": "the vacancy moves", "saddles_on_the_way": 1, "film's_change": {"furthest_move": "O by 3.04 Å", "move_over_0.5_Å": "3 O and 1 Zn", "bonds_broken": "1 In–O and 1 Ga–O", "bonds_made": "1 In–O and 2 Zn–O"}, "saddle": {"its_unstable_mode_moves_most": "O", "moving_O's_metals": "Zn at 1.93 Å (4 O), Zn at 1.96 Å (4 O), Ga at 2.14 Å (4 O), In at 2.50 Å (5 O)", "atoms_within_3.5_Å_of_the_moving_O_xyz": "O 0.00 0.00 0.00; Zn 0.33 -0.89 1.68; Zn -1.66 0.97 -0.39; Ga 1.53 -0.65 -1.35; In 1.49 1.99 -0.30; O -0.61 2.62 -0.60; O 1.96 0.20 1.98; O 0.75 -2.41 -1.45; O 0.52 -2.80 1.55; O 2.85 -1.56 -0.23; O -2.80 0.09 -1.70; Ga 1.63 -2.98 0.08", "imaginary_wavenumber_cm⁻¹": 144}, "end": {"trapped_electrons": {"of_the_highest_filled_level": "Ga with 3 O has 23% (and gains 0.69 e), In with 4 O has 15% (and gains 0.46 e)", "closest_of_those_metals": "Ga–In at 2.69 Å, against 3.47 in the perfect film"}, "metals_about_the_emptied_site": "InGaZn"}, "end_over_the_start_eV": {"r²SCAN": -0.41, "HSE06": -0.47, "DD-PBE0": -0.5, "HISS": -0.58, "HSE06, relaxed": -0.47}, "barrier_eV": {"r²SCAN": 1.47, "HSE06": 1.67, "DD-PBE0": 1.78, "HISS": 2.05, "HSE06, relaxed": 1.68}, "barrier's_range_across_methods": {"eV": 0.57, "percent_of_their_mean": 33}, "repeats": [{"method": "r²SCAN in VASP 6.6.1, with its usual PAW potentials (In_d, Ga_d, Zn, O and H), at 600 eV and at the same k-point and structures. Where a filled level lies within 0.5 eV of the conduction edge, the lower of a singlet and a triplet is taken. A charged cell's PBEsol start warns of BRMIX, as it begins from neutral atoms.", "barrier_eV": 1.46}], "zero-point_change_eV": -0.07, "rates": {"100 °C": {"prefactor_THz": 450.0, "log10_of_the_rate_per_second": {"HSE06": -7.8, "DD-PBE0": -9.4, "HISS": -13.0}, "range_in_decades": 5.1}, "250 °C": {"prefactor_THz": 350.0, "log10_of_the_rate_per_second": {"HSE06": -1.5, "DD-PBE0": -2.6, "HISS": -5.2}, "range_in_decades": 3.7}, "400 °C": {"prefactor_THz": 320.0, "log10_of_the_rate_per_second": {"HSE06": 2.0, "DD-PBE0": 1.2, "HISS": -0.8}, "range_in_decades": 2.8}}, "notes": ["At the saddle, in r²SCAN and relaxed HSE06, the highest filled level lies over the conduction edge or within 0.3 eV of it, so in a larger cell the band may take its electrons."]}]}], "note_on_the_runs": "A run of rough relaxations has up to four, with the time of all and the steps of the longest.", "run_times": ["rough r²SCAN relaxations of a search, in our DFT code, 11 runs (161 atoms): 76 to 386 s each on 8 vCPUs (AMD EPYC, Intel Xeon).", "rough r²SCAN bands, with their saddles and descents, in our DFT code, 122 runs (161 atoms): 114 to 2,587 s each on 8 vCPUs (AMD EPYC, AMD EPYC 9755, Intel Xeon).", "a rough r²SCAN saddle and its descents, in our DFT code, 9 runs (161 atoms): 233 to 640 s each on 4 vCPUs (AMD EPYC, AMD EPYC 9755, Intel Xeon).", "rough r²SCAN relaxations of a search, in our DFT code, 4 runs (161 atoms): 243 to 950 s each on 4 vCPUs (AMD EPYC 9755).", "r²SCAN saddle search and single point, in our DFT code, 5 runs (161 atoms): 295 to 491 s each on 8 vCPUs (AMD EPYC, AMD EPYC 9755).", "single points in HSE06, DD-PBE0, HISS, with the search for lower states, in our DFT code, 6 runs (161 atoms): 37 to 77 s each on one H100.", "HSE06 saddle search and single point, in our DFT code, 3 runs (161 atoms): 27 to 34 s each on one H100.", "r²SCAN relaxation and single point, in our DFT code, 4 runs (161 atoms): 183 to 307 s each on 8 vCPUs (AMD EPYC, AMD EPYC 9755).", "HSE06 relaxation and single point, in our DFT code, 3 runs (161 atoms): 21 to 22 s each on one H100.", "the whole cell's rough r²SCAN force constants, by finite differences, in our DFT code, 5 runs (161 atoms): 169 to 200 s each on one H100.", "single points in HSE06, DD-PBE0, HISS, with the search for lower states, in our DFT code, 2 runs (161 atoms): 36 to 124 s each on one H200.", "HSE06 saddle search and single point, in our DFT code (161 atoms): 26 s on one H200.", "HSE06 relaxation and single point, in our DFT code (161 atoms): 25 s on one H200.", "the whole cell's rough r²SCAN force constants, by finite differences, in our DFT code, 2 runs (161 atoms): 152 to 157 s each on one H200.", "single points in r²SCAN, HSE06, DD-PBE0, HISS, with the search for lower states, in our DFT code, 2 runs (161 atoms): 44 to 57 s each on one H100."]}